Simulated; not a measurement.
{"subject": "a clean grain boundary", "material": "TiN (rock salt)", "boundary": "Σ31 (651)[-111] symmetric tilt boundary", "method": "Plane-wave PAW DFT in our DFT code, at 0 K, without vibrations or spin–orbit coupling. The cell is a periodic bicrystal of 176 atoms, with two equivalent boundaries about 12 Å apart. r²SCAN relaxed its atoms (to 0.01 eV/Å, from a shaken start in place of the program's test for saddles) and its third vector, with the other two held at r²SCAN's bulk lattice. The boundary's energy is the bicrystal's excess over the perfect crystal, on the same k-points in the plane. The work of separation is the energy to part one boundary into two faces in the same repeat, so it has no plastic work and no larger reconstruction. The faces are as the cut leaves them, and may keep part of the boundary. r²SCAN relaxed the faces on a coarser mesh, and their energy is on the bicrystal's. The values in PBEsol and RPBE are single points on r²SCAN's structures, scaled evenly to each method's own bulk volume. The bicrystal's mesh has 48 k-points, a Gaussian smearing of 0.15 eV is extrapolated to none, and the smooth cutoff's middle is 510 eV in r²SCAN, 480 eV in PBEsol and 480 eV in RPBE. The search for lower electronic states was on for these energies.", "search": "Potentials only proposed the structures. 1,839 trials, many with annealing, varied the grains' slide and the boundary's number of atoms, in one coincidence cell alone, at the crystal's own composition. Most ran on the learned potential NEP89, and the learned potential PET-MAD ranked the best. The first two searches, which were independent, ended on the same energy. r²SCAN relaxed 3 candidates, and this is the lowest that ended soundly, or the simplest within 0.003 J/m² plus 0.7% of it. The cut is the weakest that the potential found among 129 flat and wavy ones.", "lab_check": "Our energies of conducting compounds' boundaries have no lab check, as we found no usable measurement.", "our_tests": "These are of samples from all our crystals. Of 62 boundaries searched again, about three times as long and from other seeds, 4 fell by 3 to 5% in energy and no other by over 1%. In 30, grains 1.7 times as thick changed the energy by 1.3% on average (at most 6.5%), and the excess volume by 0.03 Å (10% of its mean). Relaxing 13 again, with no symmetry and the program's own tolerances and test for saddles, left 12 within 0.5%, while one grain of the other transformed. On six, VASP's r²SCAN was within 3% of our DFT code's in the work of separation, and in the energy within 4%, or 0.003 J/m² for a twin of 0.02.", "doubts": ["Its work of separation is an upper bound, as a larger repeat or a further search may find a weaker cut."], "geometry": {"relation": "The upper grain is the lower one turned by 180° about the boundary's normal.", "disorientation_deg": 17.9, "lower_grain's_directions": {"x": "[-111]", "y": "[4 -7 11]"}, "r²SCAN_lattice_constants_A": [4.232, 4.232, 4.232], "in_series": ["symmetric tilt about [-111], at 17.9° (the tilt angle, which is 0° on (110))"]}, "boundary_energy_J_m2": {"r²SCAN": 2.243, "PBEsol": 2.32, "RPBE": 1.904}, "work_of_separation_J_m2": {"r²SCAN": 2.59, "PBEsol": 2.66, "RPBE": 1.72}, "agreement": "The methods agree on the sign of the boundary's energy, and span 19% of r²SCAN's value. The methods agree on the sign of the work of separation, and span 36% of r²SCAN's value.", "r²SCAN_plain_faces": {"about": "r²SCAN relaxed the perfect crystal's slab, 14 Å thick or more and in its smallest repeat, at the flat cut on this plane that the potential found weakest. Where the grains' planes differ, it's the mean of their two slabs. They weren't rebuilt, and here lie well above the faces that the boundary's own cut leaves. The work to those faces is the work of that cleaving less the boundary's energy.", "work_of_cleaving_the_perfect_crystal_J_m2": 5.87, "work_of_separation_to_those_faces_J_m2": 3.63}, "r²SCAN_form": {"about": "A bond joins unlike atoms within 2.64 Å, so any between like atoms go uncounted. An atom is disturbed if its nearest shells, of twelve or more atoms, lie, as a root mean square, over a tenth of the shortest bond from their places in either grain. A hole's radius is the distance from its middle to the nearest nucleus. Counts are for one boundary.", "excess_volume_A3_per_A2": 0.45, "repeat_in_coincidence_cells": 1, "repeat's_area_A2": 70.5, "the_boundary's_plane_is": "no mirror or glide plane", "disturbed_atoms_per_nm2": 52.5, "net_bonds_missing_per_nm2": 14.2, "bonds_cut_in_separation_per_nm2": 22.7, "shortest_distances_A": {"bicrystal": {"N–N": 2.58, "N–Ti": 1.91, "Ti–Ti": 2.63}, "bulk": {"N–N": 2.99, "N–Ti": 2.12, "Ti–Ti": 2.99}}, "roomiest_hole's_radius_A": {"bicrystal": 2.08, "bulk": 1.83}}, "r²SCAN_sites": {"about": "The 12 most disturbed of the boundary's unlike sites, and then the bulk's.", "columns": ["element", "height_over_the_boundary_A", "in_each_repeat", "bonds", "shortest_bond_A", "mean_bond_A", "voronoi_volume_A3", "bader_charge_e"], "rows": [["Ti", -0.95, 1, 4, 2.01, 2.07, 13.1, 1.66], ["N", 0.67, 1, 4, 2.04, 2.06, 13.1, -1.65], ["Ti", -1.42, 1, 4, 1.98, 2.01, 11.4, 1.38], ["Ti", 0.35, 1, 5, 1.98, 2.18, 12.0, 1.81], ["N", 1.2, 1, 4, 1.91, 1.98, 11.0, -1.55], ["Ti", 1.2, 1, 5, 1.99, 2.06, 10.2, 1.65], ["N", -1.38, 1, 5, 1.95, 2.05, 10.2, -1.68], ["Ti", -0.08, 1, 5, 1.96, 2.02, 9.9, 1.66], ["N", -0.11, 1, 5, 1.98, 2.02, 9.7, -1.67], ["N", -0.32, 1, 5, 2.11, 2.22, 12.4, -1.8], ["Ti", -2.57, 1, 5, 1.95, 2.07, 11.1, 1.7], ["N", 2.36, 1, 5, 1.99, 2.06, 10.9, -1.72], ["Ti", "bulk", null, 6, 2.12, 2.12, 9.5, 1.83], ["N", "bulk", null, 6, 2.12, 2.12, 9.5, -1.83]]}, "r²SCAN_other_forms": [{"repeat_in_coincidence_cells": 1, "boundary_energy_J_m2": 2.266, "excess_volume_A3_per_A2": 0.4}, {"repeat_in_coincidence_cells": 1, "boundary_energy_J_m2": 2.323, "excess_volume_A3_per_A2": 0.5}], "r²SCAN_structure": {"about": "The relaxed bicrystal, in Cartesian Å. One boundary lies at z = 12.27, and the other at about 0.", "cell": [[7.33, 0.0, 0.0], [-2.443, 9.62, 0.0], [0.0, 0.0, 24.543]], "atoms": ["Ti 5.02 2.63 0.35", "N 6.15 4.31 0.67", "N 3.66 6.12 1.20", "Ti -0.07 5.95 1.20", "Ti 4.93 7.74 1.30", "N 1.22 7.73 1.33", "N -1.19 9.49 1.41", "Ti 2.45 9.48 1.43", "Ti 2.52 1.56 1.51", "N 6.17 1.56 1.56", "N 3.72 3.21 1.85", "Ti 0.00 3.28 1.98", "Ti 4.79 4.93 2.17", "N 1.20 4.94 2.36", "N -1.24 6.66 2.65", "Ti 2.41 6.61 2.66", "Ti 0.04 8.40 2.84", "N 3.66 8.40 2.85", "Ti 0.00 0.53 2.97", "N 3.67 0.49 3.01", "N 1.27 2.16 3.24", "Ti 4.93 2.14 3.29", "Ti 2.46 3.84 3.48", "N 6.13 3.85 3.57", "N 3.67 5.56 3.91", "Ti -0.03 5.56 3.98", "Ti 4.90 7.30 4.19", "N 1.20 7.30 4.22", "N -1.23 9.02 4.41", "Ti 2.45 9.02 4.43", "Ti 2.45 1.09 4.62", "N 6.14 1.08 4.65", "N 3.68 2.77 4.90", "Ti 0.04 2.76 4.92", "Ti 4.89 4.48 5.19", "N 1.24 4.48 5.21", "Ti 2.43 6.20 5.52", "N -1.24 6.22 5.54", "N 3.66 7.92 5.79", "Ti 0.01 7.92 5.81", "Ti 0.00 0.00 6.02", "N 1.23 9.61 6.03", "N 1.25 1.69 6.26", "Ti 4.90 1.69 6.27", "Ti 2.44 3.41 6.51", "N 6.12 3.41 6.53", "N 3.68 5.12 6.82", "Ti -0.01 5.14 6.84", "Ti 4.91 6.83 7.14", "N 1.21 6.83 7.16", "Ti 2.45 8.51 7.42", "N -1.22 8.52 7.42", "Ti 2.44 0.60 7.62", "N 6.12 0.60 7.62", "N 3.70 2.30 7.83", "Ti -0.01 2.31 7.86", "N 1.23 4.05 8.12", "Ti 4.89 4.06 8.15", "Ti 2.50 5.76 8.45", "N -1.23 5.77 8.49", "N 3.66 7.45 8.81", "Ti 0.00 7.43 8.85", "Ti 4.87 9.15 9.02", "N 1.21 9.12 9.03", "Ti 4.89 1.17 9.21", "N 1.24 1.21 9.22", "N 6.14 2.94 9.39", "Ti 2.49 2.93 9.39", "Ti 0.13 4.66 9.71", "N 3.67 4.71 9.78", "Ti 4.84 6.47 10.14", "N 1.21 6.34 10.19", "N -1.24 8.03 10.53", "Ti 2.36 8.05 10.53", "N 6.09 0.15 10.64", "Ti 2.43 0.09 10.65", "N 3.68 1.87 10.72", "Ti 0.01 1.96 10.75", "Ti 4.91 3.49 10.85", "N 1.27 3.60 10.90", "Ti 2.53 5.31 11.32", "N 3.61 7.00 11.95", "Ti 4.81 8.78 12.08", "N 6.07 2.56 12.16", "N 1.20 0.91 12.16", "N 1.16 8.76 12.18", "Ti 4.85 0.89 12.18", "Ti 2.38 2.56 12.20", "Ti -0.13 6.99 12.62", "N -1.26 5.31 12.94", "N 1.23 3.50 13.47", "Ti 4.95 3.67 13.47", "Ti -0.04 1.88 13.57", "N 3.67 1.89 13.61", "N 6.08 0.13 13.68", "Ti 2.44 0.14 13.70", "Ti 2.37 8.06 13.78", "N -1.28 8.06 13.83", "N 1.16 6.41 14.12", "Ti 4.88 6.34 14.25", "Ti 0.09 4.69 14.44", "N 3.68 4.68 14.63", "N 6.13 2.96 14.92", "Ti 2.48 3.01 14.93", "Ti 4.85 1.22 15.12", "N 1.23 1.22 15.13", "Ti 4.88 9.09 15.25", "N 1.21 9.13 15.28", "N 3.62 7.46 15.51", "Ti -0.04 7.48 15.56", "Ti 2.43 5.78 15.75", "N -1.24 5.77 15.85", "N 1.22 4.06 16.19", "Ti 4.92 4.06 16.25", "Ti -0.01 2.32 16.46", "N 3.69 2.32 16.49", "N 6.11 0.60 16.68", "Ti 2.43 0.60 16.70", "Ti 2.43 8.53 16.89", "N -1.25 8.54 16.93", "N 1.20 6.84 17.18", "Ti 4.85 6.86 17.19", "Ti -0.01 5.14 17.47", "N 3.65 5.14 17.48", "Ti 2.45 3.42 17.79", "N 6.13 3.40 17.81", "N 1.23 1.70 18.06", "Ti 4.87 1.70 18.08", "Ti 4.88 9.62 18.29", "N 3.66 0.01 18.30", "N 3.64 7.93 18.53", "Ti -0.01 7.93 18.54", "Ti 2.45 6.21 18.78", "N -1.24 6.21 18.80", "N 1.21 4.50 19.09", "Ti 4.90 4.48 19.11", "Ti -0.02 2.79 19.41", "N 3.67 2.79 19.43", "Ti 2.43 1.11 19.69", "N 6.11 1.10 19.70", "Ti 2.45 9.02 19.89", "N -1.24 9.02 19.89", "N 1.19 7.32 20.11", "Ti 4.90 7.31 20.13", "N 3.66 5.57 20.39", "Ti 0.00 5.56 20.42", "Ti 2.39 3.86 20.72", "N 6.11 3.85 20.76", "N 1.22 2.17 21.08", "Ti 4.89 2.19 21.12", "Ti 0.02 0.47 21.29", "N 3.68 0.50 21.31", "Ti -0.01 8.45 21.48", "N 3.65 8.41 21.49", "N -1.25 6.68 21.66", "Ti 2.40 6.69 21.66", "Ti 4.75 4.96 21.98", "N 1.22 4.91 22.05", "Ti 0.04 3.15 22.41", "N 3.68 3.28 22.46", "N 6.13 1.59 22.80", "Ti 2.52 1.57 22.81", "N -1.21 9.47 22.91", "Ti 2.46 9.53 22.92", "N 1.21 7.75 22.99", "Ti 4.88 7.66 23.03", "Ti -0.02 6.13 23.12", "N 3.62 6.02 23.17", "Ti 2.36 4.31 23.59", "N 1.28 2.62 24.22", "Ti 0.08 0.84 24.35", "N -1.18 7.06 24.43", "N 3.69 8.71 24.43", "N 3.72 0.86 24.45", "Ti 0.04 8.73 24.45", "Ti 2.50 7.06 24.47"]}, "notes_on_the_results": {"doubts": ["In r²SCAN the cleaved cell is spin-polarised."]}, "run_times": ["search for the boundary's low forms, on the learned potential NEP89 (in LAMMPS) and the learned potential PET-MAD, 2 runs: 643 to 1,758 s each on 16 vCPUs (Intel Xeon).", "r²SCAN relaxation of the bulk, in our DFT code (2 atoms): 16 s on 16 vCPUs (AMD EPYC).", "r²SCAN relaxation of one form of the boundary, with single points of it and of the perfect crystal, in our DFT code, 3 runs (176 atoms): 1,068 to 1,290 s each on 32 vCPUs (AMD EPYC 9755).", "r²SCAN single points of the bicrystal and the perfect crystal, in our DFT code, 3 runs (176 atoms): 1,012 to 3,042 s each on 32 vCPUs (AMD EPYC, Intel Xeon).", "search for the weakest cut, on the learned potential PET-MAD (176 atoms): 165 s on 16 vCPUs (AMD EPYC).", "r²SCAN relaxation and single point of the cleaved cell, in our DFT code, 2 runs (106 to 176 atoms): 8,119 to 8,153 s each on 32 vCPUs (Intel Xeon).", "PBEsol relaxation of the bulk, in our DFT code (2 atoms): 14 s on 16 vCPUs (AMD EPYC).", "PBEsol single points of the bicrystal and the perfect crystal, in our DFT code (176 atoms): 493 s on 32 vCPUs (AMD EPYC).", "PBEsol single point of the cleaved cell, in our DFT code (176 atoms): 967 s on 32 vCPUs (Intel Xeon).", "RPBE relaxation of the bulk, in our DFT code (2 atoms): 17 s on 16 vCPUs (AMD EPYC).", "RPBE single points of the bicrystal and the perfect crystal, in our DFT code (176 atoms): 2,378 s on 32 vCPUs (Intel Xeon).", "RPBE single point of the cleaved cell, in our DFT code (176 atoms): 1,098 s on 32 vCPUs (Intel Xeon).", "search for the perfect crystal's weakest flat cut, on the learned potential PET-MAD (106 atoms): 36 s on 8 vCPUs (Intel Xeon)."]}